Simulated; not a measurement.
{"series": "Thermal ALD from Mo(CO)6 and Si3H8", "what_changes": "the film or its face", "about": "These values are gathered from the members' own records, and the series may have further members that aren't given here. A pair of members is compared in the methods that have both. The methods disagree on it if two put it in opposite orders, each by more than any stated margin, and it's otherwise too close to tell if one is within that margin. Signs are counted likewise. A percentage is null where the mean size is within the margin. Agreement between methods doesn't show that they're right.", "quantities": [{"quantity": "the lowest temperature at which the precursor by itself goes on depositing its metal, or a carbide, nitride, oxide or phosphide of it, in K", "methods_and_checks": ["Our own mean-field simulations of thermal ALD on one face of the film, every 25 °C from 50 to 650 °C, with rate constants from plane-wave DFT: rev-vdW-DF2's structures and vibrations, and each functional's single points. Doses are 10 Pa of the precursor for 2 s and 100 Pa of each co-reactant for 10 s. optB88-vdW is close kin to rev-vdW-DF2, and RPBE has no dispersion, which can give a molecule a false barrier to landing. The model has only the film's own surface and buries free carbon only where a quantity says so, so it can miss the decomposition that ends a real window. It assumes that by-products never return, so that an uphill cycle can run, that a dose of Si or B limits itself, and that just one layer of a compound film can react in a cycle, and mixes freely. It also assumes that H and a co-reactant's own species don't crowd the precursor's, though in DFT's layers they do. Many windows rest on that, so a note gives rev-vdW-DF2's value with shared crowding where it differs. Each cycle has its own list of steps, whose choice can change a carbon-bearing precursor's growth hundreds of times, and decide whether there is any. A full layer can jam, since a step's products need their whole size in it, which can give a false lack of growth. Growth can be very sensitive to those sizes: making one residue 7% smaller cut one cycle's a hundredfold, and giving fragments that differ only in H their own sizes, in place of one, moved some onsets by over 200 K, in several functionals alike. Growth counts as the film's where it's near its composition, the precursor doesn't go on depositing with its residues, and no one foreign solid stays favoured, with over one atom a nm² of its foreign elements on the face, through all the doses (in unlimited growth, the precursor's) of the last cycle, or of most of the last ones where they swing. One usually is after some dose, so a real film may be impure. Growth doesn't count as self-limited where a longer dose of the precursor, or of a co-reactant with Al or Zn, was found to raise the deposit steeply, to several layers. All four functionals put every checked deposition from a halide, a carbonyl or RuO4 too far uphill, by about half of its enthalpy's mean size, so a lack of growth, or etching, may be false even where they agree. This model missed our pass mark against published processes (70% of each outcome right, and temperatures within 50 K, better than guessing their median and 75% in order). So did an earlier version, whose cases guided its changes. It ran at its own doses, on flat faces, and is fitted to no case, but wasn't built blind to any. Growth counted, self-limited or not, at any temperature that the paper tried, unless one foreign solid stayed favoured. The figures are rev-vdW-DF2's. Its new cases are too few for a pass. Of 6 processes that grew the metal, it grew it in 3, but all of those are just old cases with one more dose. In 6 that grew an oxide or a nitride, it grew no metal, but nothing else either. For 7 precursors, its temperatures of decomposition were a mean 219 K from the published ones (42% of the absolute temperature; +162 K with its sign), or 120 K (23%; +40 K) if their carbon can become graphite, against 85 K for guessing their median. Many of the published ones are only upper bounds, and one is disputed. On the old cases, which are no test of the changes, it grew the metal in 19 of the 24 that did (RPBE in 4, and rev-vdW-DF2 in 2 if every adsorbate crowds every other), and wrongly in 3 of the 11 that didn't. It was off by 78 K (16%; +58 K) in 18 lowest reported temperatures of growth, against 47 K for guessing, and by 267 K (50%; +255 K) in 8 of decomposition, or 126 K (24%; +37 K) with graphite, against 86 K. Temperatures outside 50 to 650 °C count as those ends, and without graphite 9 of the 15 precursors didn't decompose below 650 °C. Most of the processes that grew the metal burn the ligands of Ru, Rh or Ir, and none confirms the model's growth from a chloride, or of a silicide or an aluminide. The model also missed our pass mark on published processes for Co, Cu, Ni, Pt, W and four nitrides, with no silicide or aluminide among them. They were listed beforehand, but the model was then changed after runs on closely related cycles, and a few weren't calculated. In rev-vdW-DF2 it grew the metal in 13 of 15 that did (7 if every adsorbate crowds every other, and 4 in RPBE), though two of those were only a Cu precursor's own decomposition. The count stayed at 13 until more of nitrogen's steps were added, which made it 14, but that came after these results had been seen, so the gain is no test. It grew the metal in just 2 of 12 more that had been set aside as poorer tests. It grew a conducting nitride in 2 of 10 that did, and only from 450 °C. Of 28 that gave an oxide, another nitride or nothing, it wrongly grew the conductor in 11 (4 with that crowding), and nothing in 14. With O₂ or O₃ as the only co-reactant, all 12 processes of Co, Cu, Ni and W really gave oxides, but it gave the metal in 7. It was off by a mean 122 K (23% of the absolute temperature; +89 K with its sign) in 11 lowest reported temperatures of growth, most of all on the nitrides, against 79 K for guessing their median. In 11 temperatures of decomposition, many only bounds and none on Cu or Ni, it was off by 264 K (51%; +264 K), or 135 K (26%; +84 K) with graphite, against 66 K. Those figures count as 650 °C the 2 that didn't grow below that, and the 7 that didn't decompose (1 with graphite)."], "members": [{"member": "Mo₃Si(110)", "note": "No temperature can be given in rev-vdW-DF2, r²SCAN+rVV10 and RPBE. Any metal from the precursor by itself grows at this compound face's rates, though it would soon cover the face, so such growth may be false. The precursor's carbon has no sink in the model's main runs, so any that stays shuts the face, and limits the growth by assumption. A lack of deposition by the precursor alone, or a window's upper end, is therefore no sign that it's stable. In the other limit, if its carbon can also become graphite with no barrier, which may be too easy, the precursor alone still stops up to 650 °C in rev-vdW-DF2. Other residues, or fragments that don't reach bare C, can still shut the face, so that is no sign of stability either.", "optB88-vdW": 873.0}, {"member": "Mo₅Si₃(110)", "note": "No temperature can be given in RPBE. Any metal from the precursor by itself grows at this compound face's rates, though it would soon cover the face, so such growth may be false. The precursor's carbon has no sink in the model's main runs, so any that stays shuts the face, and limits the growth by assumption. A lack of deposition by the precursor alone, or a window's upper end, is therefore no sign that it's stable. In the other limit, if its carbon can also become graphite with no barrier, which may be too easy, the precursor alone first goes on depositing at 450 °C in rev-vdW-DF2. Only bare C atoms and chains become graphite, so any other fragments can jam the face, and delay that by over 100 K.", "rev-vdW-DF2": 723.0, "r²SCAN+rVV10": 648.0}, {"member": "hexagonal MoSi₂(10-11)", "note": "No temperature can be given in rev-vdW-DF2, r²SCAN+rVV10, optB88-vdW and RPBE. The precursor's carbon has no sink in the model's main runs, so any that stays shuts the face, and limits the growth by assumption. A lack of deposition by the precursor alone, or a window's upper end, is therefore no sign that it's stable. In the other limit, if its carbon can also become graphite with no barrier, which may be too easy, the precursor alone still stops up to 650 °C in rev-vdW-DF2. Other residues, or fragments that don't reach bare C, can still shut the face, so that is no sign of stability either."}, {"member": "tetragonal MoSi₂(110)", "note": "No temperature can be given in RPBE. Any metal from the precursor by itself grows at this compound face's rates, though it would soon cover the face, so such growth may be false. The precursor's carbon has no sink in the model's main runs, so any that stays shuts the face, and limits the growth by assumption. A lack of deposition by the precursor alone, or a window's upper end, is therefore no sign that it's stable. In the other limit, if its carbon can also become graphite with no barrier, which may be too easy, the precursor alone first goes on depositing at 225 °C in rev-vdW-DF2. Only bare C atoms and chains become graphite, so any other fragments can jam the face, and delay that by over 100 K.", "rev-vdW-DF2": 498.0, "r²SCAN+rVV10": 523.0, "optB88-vdW": 498.0}, {"member": "tetragonal MoSi₂(112)", "note": "No temperature can be given in rev-vdW-DF2, r²SCAN+rVV10, optB88-vdW and RPBE. The precursor's carbon has no sink in the model's main runs, so any that stays shuts the face, and limits the growth by assumption. A lack of deposition by the precursor alone, or a window's upper end, is therefore no sign that it's stable. In the other limit, if its carbon can also become graphite with no barrier, which may be too easy, the precursor alone still stops up to 650 °C in rev-vdW-DF2. Other residues, or fragments that don't reach bare C, can still shut the face, so that is no sign of stability either."}]}, {"quantity": "the lowest temperature at which the precursor by itself goes on depositing if its carbon can also become graphite with no barrier, in K", "methods_and_checks": ["Our own mean-field simulations of thermal ALD on one face of the film, every 25 °C from 50 to 650 °C, with rate constants from plane-wave DFT: rev-vdW-DF2's structures and vibrations, and each functional's single points. Doses are 10 Pa of the precursor for 2 s and 100 Pa of each co-reactant for 10 s. optB88-vdW is close kin to rev-vdW-DF2, and RPBE has no dispersion, which can give a molecule a false barrier to landing. The model has only the film's own surface and buries free carbon only where a quantity says so, so it can miss the decomposition that ends a real window. It assumes that by-products never return, so that an uphill cycle can run, that a dose of Si or B limits itself, and that just one layer of a compound film can react in a cycle, and mixes freely. It also assumes that H and a co-reactant's own species don't crowd the precursor's, though in DFT's layers they do. Many windows rest on that, so a note gives rev-vdW-DF2's value with shared crowding where it differs. Each cycle has its own list of steps, whose choice can change a carbon-bearing precursor's growth hundreds of times, and decide whether there is any. A full layer can jam, since a step's products need their whole size in it, which can give a false lack of growth. Growth can be very sensitive to those sizes: making one residue 7% smaller cut one cycle's a hundredfold, and giving fragments that differ only in H their own sizes, in place of one, moved some onsets by over 200 K, in several functionals alike. Growth counts as the film's where it's near its composition, the precursor doesn't go on depositing with its residues, and no one foreign solid stays favoured, with over one atom a nm² of its foreign elements on the face, through all the doses (in unlimited growth, the precursor's) of the last cycle, or of most of the last ones where they swing. One usually is after some dose, so a real film may be impure. Growth doesn't count as self-limited where a longer dose of the precursor, or of a co-reactant with Al or Zn, was found to raise the deposit steeply, to several layers. All four functionals put every checked deposition from a halide, a carbonyl or RuO4 too far uphill, by about half of its enthalpy's mean size, so a lack of growth, or etching, may be false even where they agree. This model missed our pass mark against published processes (70% of each outcome right, and temperatures within 50 K, better than guessing their median and 75% in order). So did an earlier version, whose cases guided its changes. It ran at its own doses, on flat faces, and is fitted to no case, but wasn't built blind to any. Growth counted, self-limited or not, at any temperature that the paper tried, unless one foreign solid stayed favoured. The figures are rev-vdW-DF2's. Its new cases are too few for a pass. Of 6 processes that grew the metal, it grew it in 3, but all of those are just old cases with one more dose. In 6 that grew an oxide or a nitride, it grew no metal, but nothing else either. For 7 precursors, its temperatures of decomposition were a mean 219 K from the published ones (42% of the absolute temperature; +162 K with its sign), or 120 K (23%; +40 K) if their carbon can become graphite, against 85 K for guessing their median. Many of the published ones are only upper bounds, and one is disputed. On the old cases, which are no test of the changes, it grew the metal in 19 of the 24 that did (RPBE in 4, and rev-vdW-DF2 in 2 if every adsorbate crowds every other), and wrongly in 3 of the 11 that didn't. It was off by 78 K (16%; +58 K) in 18 lowest reported temperatures of growth, against 47 K for guessing, and by 267 K (50%; +255 K) in 8 of decomposition, or 126 K (24%; +37 K) with graphite, against 86 K. Temperatures outside 50 to 650 °C count as those ends, and without graphite 9 of the 15 precursors didn't decompose below 650 °C. Most of the processes that grew the metal burn the ligands of Ru, Rh or Ir, and none confirms the model's growth from a chloride, or of a silicide or an aluminide. The model also missed our pass mark on published processes for Co, Cu, Ni, Pt, W and four nitrides, with no silicide or aluminide among them. They were listed beforehand, but the model was then changed after runs on closely related cycles, and a few weren't calculated. In rev-vdW-DF2 it grew the metal in 13 of 15 that did (7 if every adsorbate crowds every other, and 4 in RPBE), though two of those were only a Cu precursor's own decomposition. The count stayed at 13 until more of nitrogen's steps were added, which made it 14, but that came after these results had been seen, so the gain is no test. It grew the metal in just 2 of 12 more that had been set aside as poorer tests. It grew a conducting nitride in 2 of 10 that did, and only from 450 °C. Of 28 that gave an oxide, another nitride or nothing, it wrongly grew the conductor in 11 (4 with that crowding), and nothing in 14. With O₂ or O₃ as the only co-reactant, all 12 processes of Co, Cu, Ni and W really gave oxides, but it gave the metal in 7. It was off by a mean 122 K (23% of the absolute temperature; +89 K with its sign) in 11 lowest reported temperatures of growth, most of all on the nitrides, against 79 K for guessing their median. In 11 temperatures of decomposition, many only bounds and none on Cu or Ni, it was off by 264 K (51%; +264 K), or 135 K (26%; +84 K) with graphite, against 66 K. Those figures count as 650 °C the 2 that didn't grow below that, and the 7 that didn't decompose (1 with graphite)."], "members": [{"member": "Mo₃Si(110)", "note": "No temperature can be given in rev-vdW-DF2, r²SCAN+rVV10 and RPBE. Any metal from the precursor by itself grows at this compound face's rates, though it would soon cover the face, so such growth may be false. The precursor's carbon has no sink in the model's main runs, so any that stays shuts the face, and limits the growth by assumption. A lack of deposition by the precursor alone, or a window's upper end, is therefore no sign that it's stable. In the other limit, if its carbon can also become graphite with no barrier, which may be too easy, the precursor alone still stops up to 650 °C in rev-vdW-DF2. Other residues, or fragments that don't reach bare C, can still shut the face, so that is no sign of stability either.", "optB88-vdW": 873.0}, {"member": "Mo₅Si₃(110)", "note": "No temperature can be given in RPBE. Any metal from the precursor by itself grows at this compound face's rates, though it would soon cover the face, so such growth may be false. The precursor's carbon has no sink in the model's main runs, so any that stays shuts the face, and limits the growth by assumption. A lack of deposition by the precursor alone, or a window's upper end, is therefore no sign that it's stable. In the other limit, if its carbon can also become graphite with no barrier, which may be too easy, the precursor alone first goes on depositing at 450 °C in rev-vdW-DF2. Only bare C atoms and chains become graphite, so any other fragments can jam the face, and delay that by over 100 K.", "rev-vdW-DF2": 723.0, "r²SCAN+rVV10": 648.0}, {"member": "hexagonal MoSi₂(10-11)", "note": "No temperature can be given in rev-vdW-DF2, r²SCAN+rVV10, optB88-vdW and RPBE. The precursor's carbon has no sink in the model's main runs, so any that stays shuts the face, and limits the growth by assumption. A lack of deposition by the precursor alone, or a window's upper end, is therefore no sign that it's stable. In the other limit, if its carbon can also become graphite with no barrier, which may be too easy, the precursor alone still stops up to 650 °C in rev-vdW-DF2. Other residues, or fragments that don't reach bare C, can still shut the face, so that is no sign of stability either."}, {"member": "tetragonal MoSi₂(110)", "note": "No temperature can be given in RPBE. Any metal from the precursor by itself grows at this compound face's rates, though it would soon cover the face, so such growth may be false. The precursor's carbon has no sink in the model's main runs, so any that stays shuts the face, and limits the growth by assumption. A lack of deposition by the precursor alone, or a window's upper end, is therefore no sign that it's stable. In the other limit, if its carbon can also become graphite with no barrier, which may be too easy, the precursor alone first goes on depositing at 225 °C in rev-vdW-DF2. Only bare C atoms and chains become graphite, so any other fragments can jam the face, and delay that by over 100 K.", "rev-vdW-DF2": 498.0, "r²SCAN+rVV10": 523.0, "optB88-vdW": 498.0}, {"member": "tetragonal MoSi₂(112)", "note": "No temperature can be given in rev-vdW-DF2, r²SCAN+rVV10, optB88-vdW and RPBE. The precursor's carbon has no sink in the model's main runs, so any that stays shuts the face, and limits the growth by assumption. A lack of deposition by the precursor alone, or a window's upper end, is therefore no sign that it's stable. In the other limit, if its carbon can also become graphite with no barrier, which may be too easy, the precursor alone still stops up to 650 °C in rev-vdW-DF2. Other residues, or fragments that don't reach bare C, can still shut the face, so that is no sign of stability either."}]}, {"quantity": "the width of the film's window of self-limited growth up to 400 °C, in K (25 for each temperature in it)", "methods_and_checks": ["Our own mean-field simulations of thermal ALD on one face of the film, every 25 °C from 50 to 650 °C, with rate constants from plane-wave DFT: rev-vdW-DF2's structures and vibrations, and each functional's single points. Doses are 10 Pa of the precursor for 2 s and 100 Pa of each co-reactant for 10 s. optB88-vdW is close kin to rev-vdW-DF2, and RPBE has no dispersion, which can give a molecule a false barrier to landing. The model has only the film's own surface and buries free carbon only where a quantity says so, so it can miss the decomposition that ends a real window. It assumes that by-products never return, so that an uphill cycle can run, that a dose of Si or B limits itself, and that just one layer of a compound film can react in a cycle, and mixes freely. It also assumes that H and a co-reactant's own species don't crowd the precursor's, though in DFT's layers they do. Many windows rest on that, so a note gives rev-vdW-DF2's value with shared crowding where it differs. Each cycle has its own list of steps, whose choice can change a carbon-bearing precursor's growth hundreds of times, and decide whether there is any. A full layer can jam, since a step's products need their whole size in it, which can give a false lack of growth. Growth can be very sensitive to those sizes: making one residue 7% smaller cut one cycle's a hundredfold, and giving fragments that differ only in H their own sizes, in place of one, moved some onsets by over 200 K, in several functionals alike. Growth counts as the film's where it's near its composition, the precursor doesn't go on depositing with its residues, and no one foreign solid stays favoured, with over one atom a nm² of its foreign elements on the face, through all the doses (in unlimited growth, the precursor's) of the last cycle, or of most of the last ones where they swing. One usually is after some dose, so a real film may be impure. Growth doesn't count as self-limited where a longer dose of the precursor, or of a co-reactant with Al or Zn, was found to raise the deposit steeply, to several layers. All four functionals put every checked deposition from a halide, a carbonyl or RuO4 too far uphill, by about half of its enthalpy's mean size, so a lack of growth, or etching, may be false even where they agree. This model missed our pass mark against published processes (70% of each outcome right, and temperatures within 50 K, better than guessing their median and 75% in order). So did an earlier version, whose cases guided its changes. It ran at its own doses, on flat faces, and is fitted to no case, but wasn't built blind to any. Growth counted, self-limited or not, at any temperature that the paper tried, unless one foreign solid stayed favoured. The figures are rev-vdW-DF2's. Its new cases are too few for a pass. Of 6 processes that grew the metal, it grew it in 3, but all of those are just old cases with one more dose. In 6 that grew an oxide or a nitride, it grew no metal, but nothing else either. For 7 precursors, its temperatures of decomposition were a mean 219 K from the published ones (42% of the absolute temperature; +162 K with its sign), or 120 K (23%; +40 K) if their carbon can become graphite, against 85 K for guessing their median. Many of the published ones are only upper bounds, and one is disputed. On the old cases, which are no test of the changes, it grew the metal in 19 of the 24 that did (RPBE in 4, and rev-vdW-DF2 in 2 if every adsorbate crowds every other), and wrongly in 3 of the 11 that didn't. It was off by 78 K (16%; +58 K) in 18 lowest reported temperatures of growth, against 47 K for guessing, and by 267 K (50%; +255 K) in 8 of decomposition, or 126 K (24%; +37 K) with graphite, against 86 K. Temperatures outside 50 to 650 °C count as those ends, and without graphite 9 of the 15 precursors didn't decompose below 650 °C. Most of the processes that grew the metal burn the ligands of Ru, Rh or Ir, and none confirms the model's growth from a chloride, or of a silicide or an aluminide. The model also missed our pass mark on published processes for Co, Cu, Ni, Pt, W and four nitrides, with no silicide or aluminide among them. They were listed beforehand, but the model was then changed after runs on closely related cycles, and a few weren't calculated. In rev-vdW-DF2 it grew the metal in 13 of 15 that did (7 if every adsorbate crowds every other, and 4 in RPBE), though two of those were only a Cu precursor's own decomposition. The count stayed at 13 until more of nitrogen's steps were added, which made it 14, but that came after these results had been seen, so the gain is no test. It grew the metal in just 2 of 12 more that had been set aside as poorer tests. It grew a conducting nitride in 2 of 10 that did, and only from 450 °C. Of 28 that gave an oxide, another nitride or nothing, it wrongly grew the conductor in 11 (4 with that crowding), and nothing in 14. With O₂ or O₃ as the only co-reactant, all 12 processes of Co, Cu, Ni and W really gave oxides, but it gave the metal in 7. It was off by a mean 122 K (23% of the absolute temperature; +89 K with its sign) in 11 lowest reported temperatures of growth, most of all on the nitrides, against 79 K for guessing their median. In 11 temperatures of decomposition, many only bounds and none on Cu or Ni, it was off by 264 K (51%; +264 K), or 135 K (26%; +84 K) with graphite, against 66 K. Those figures count as 650 °C the 2 that didn't grow below that, and the 7 that didn't decompose (1 with graphite)."], "members": [{"member": "Mo₃Si(110)", "note": "Any metal from the precursor by itself grows at this compound face's rates, though it would soon cover the face, so such growth may be false. The precursor's carbon has no sink in the model's main runs, so any that stays shuts the face, and limits the growth by assumption. A lack of deposition by the precursor alone, or a window's upper end, is therefore no sign that it's stable. In the other limit, if its carbon can also become graphite with no barrier, which may be too easy, the precursor alone still stops up to 650 °C in rev-vdW-DF2. Other residues, or fragments that don't reach bare C, can still shut the face, so that is no sign of stability either.", "rev-vdW-DF2": 0.0, "r²SCAN+rVV10": 0.0, "optB88-vdW": 0.0, "RPBE": 0.0}, {"member": "Mo₅Si₃(110)", "note": "Any metal from the precursor by itself grows at this compound face's rates, though it would soon cover the face, so such growth may be false. The precursor's carbon has no sink in the model's main runs, so any that stays shuts the face, and limits the growth by assumption. A lack of deposition by the precursor alone, or a window's upper end, is therefore no sign that it's stable. In the other limit, if its carbon can also become graphite with no barrier, which may be too easy, the precursor alone first goes on depositing at 450 °C in rev-vdW-DF2. Only bare C atoms and chains become graphite, so any other fragments can jam the face, and delay that by over 100 K.", "rev-vdW-DF2": 0.0, "r²SCAN+rVV10": 0.0, "optB88-vdW": 0.0, "RPBE": 0.0}, {"member": "hexagonal MoSi₂(10-11)", "note": "The precursor's carbon has no sink in the model's main runs, so any that stays shuts the face, and limits the growth by assumption. A lack of deposition by the precursor alone, or a window's upper end, is therefore no sign that it's stable. In the other limit, if its carbon can also become graphite with no barrier, which may be too easy, the precursor alone still stops up to 650 °C in rev-vdW-DF2. Other residues, or fragments that don't reach bare C, can still shut the face, so that is no sign of stability either.", "rev-vdW-DF2": 0.0, "r²SCAN+rVV10": 0.0, "optB88-vdW": 0.0, "RPBE": 0.0}, {"member": "tetragonal MoSi₂(110)", "note": "Any metal from the precursor by itself grows at this compound face's rates, though it would soon cover the face, so such growth may be false. The precursor's carbon has no sink in the model's main runs, so any that stays shuts the face, and limits the growth by assumption. A lack of deposition by the precursor alone, or a window's upper end, is therefore no sign that it's stable. In the other limit, if its carbon can also become graphite with no barrier, which may be too easy, the precursor alone first goes on depositing at 225 °C in rev-vdW-DF2. Only bare C atoms and chains become graphite, so any other fragments can jam the face, and delay that by over 100 K. Growth counts as self-limited at 400 °C in r²SCAN+rVV10, though it's unlimited at a lower temperature. Only thresholds tell the two apart, so it may still rise in step with the dose. In rev-vdW-DF2 at 400 °C a dose converts or removes nearly all of the main solid in the one layer within reach, so with a deeper reach it might go on.", "rev-vdW-DF2": 0.0, "r²SCAN+rVV10": 0.0, "optB88-vdW": 0.0, "RPBE": 0.0}, {"member": "tetragonal MoSi₂(112)", "note": "The precursor's carbon has no sink in the model's main runs, so any that stays shuts the face, and limits the growth by assumption. A lack of deposition by the precursor alone, or a window's upper end, is therefore no sign that it's stable. In the other limit, if its carbon can also become graphite with no barrier, which may be too easy, the precursor alone still stops up to 650 °C in rev-vdW-DF2. Other residues, or fragments that don't reach bare C, can still shut the face, so that is no sign of stability either. Near or below the simulated amounts of Si*, DFT's layers rebuild the face or react, so their saturation is unsure, and a real face may go on reacting.", "rev-vdW-DF2": 0.0, "r²SCAN+rVV10": 0.0, "optB88-vdW": 0.0, "RPBE": 0.0}], "agreement": {"margin": 25.0, "all methods but RPBE": {"on_each_member's_sign": {"agree": 0, "disagree": 0, "too_close_to_tell": 5}, "on_each_pair's_order": {"agree": 0, "disagree": 0, "too_close_to_tell": 10}}, "all methods": {"on_each_member's_sign": {"agree": 0, "disagree": 0, "too_close_to_tell": 5}, "on_each_pair's_order": {"agree": 0, "disagree": 0, "too_close_to_tell": 10}}, "r²SCAN+rVV10 against rev-vdW-DF2": {"on_each_member's_sign": {"agree": 0, "disagree": 0, "too_close_to_tell": 5}, "on_each_pair's_order": {"agree": 0, "disagree": 0, "too_close_to_tell": 10}, "mean_difference": 0.0, "mean_absolute_difference_as_percent_of_the_mean_size": null, "mean_absolute_difference_in_changes_between_members_as_percent_of_their_mean_size": null}, "optB88-vdW against rev-vdW-DF2": {"on_each_member's_sign": {"agree": 0, "disagree": 0, "too_close_to_tell": 5}, "on_each_pair's_order": {"agree": 0, "disagree": 0, "too_close_to_tell": 10}, "mean_difference": 0.0, "mean_absolute_difference_as_percent_of_the_mean_size": null, "mean_absolute_difference_in_changes_between_members_as_percent_of_their_mean_size": null}, "RPBE against rev-vdW-DF2": {"on_each_member's_sign": {"agree": 0, "disagree": 0, "too_close_to_tell": 5}, "on_each_pair's_order": {"agree": 0, "disagree": 0, "too_close_to_tell": 10}, "mean_difference": 0.0, "mean_absolute_difference_as_percent_of_the_mean_size": null, "mean_absolute_difference_in_changes_between_members_as_percent_of_their_mean_size": null}}}]}